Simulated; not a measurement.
{"what": "One Ar atom of 50 eV hits AlN(0001), with NH₂ on three in four of the top Al atoms and NH₃ on the rest, along the normal, as an ion from a plasma would", "aimed_at": "point 1 of an evenly scattered sequence", "series": "Other records change one of the energy, the projectile, the angle, the aim and the surface.", "method": "Born–Oppenheimer dynamics on r²SCAN forces from plane-wave PAW DFT in VASP, at a cutoff of 400 eV, with the PAW files N_GW_new, Al_GW, H_GW and Ar_GW, the Γ point, Gaussian smearing of 0.08 eV and no dipole correction. Our script moved the atoms by velocity Verlet, with a varying time step. The slab was relaxed in r²SCAN, to forces of 0.03 eV/Å, and starts at rest, with no thermal or zero-point motion. The Ar arrives as a neutral atom with 50 eV far from the surface, and stands for an ion that has been neutralised on its way in. The atoms at the slab's back are on weak springs, with friction and a mass of at least 16 daltons, so that they take up the shock as a deep solid would. Atoms over 4.0 Å to the side of the first contact have a weaker friction, which takes up what would have spread sideways, unless the projectile has touched them or they're off their sites. Spin-polarised states are tried as atoms come loose. They're also tried every 70 steps while a bond is broken. From 211 fs on, up to 32 more trials come every four steps while a recoil of B, C, N, O, S, Se, Mo or W that has been torn from its bonds has no moment, or has come back with a high spin (when a lower one is tried), and up to 20 of them every ten steps while a bond is broken and there's no spin. A torn recoil counts as loose. If a trial's state is lower, and the atom or group that gains the moment is loose, that gets the difference back as motion, having been pulled back by too high a state. Otherwise the difference is lost. Whatever comes clear of the slab is taken out of the cell, and its energy is corrected for the rest of its way by calculating it and the slab apart. The run ends 60 fs after the last atom had 1 eV or was on its way out, or at a limit of time or steps. It goes on for up to 510 fs after the hardest collision while a halogen, or a projectile heavier than He, is driven in and most of the energy is potential, since it may then rebound. If a bond has changed, an atom other than H is over 2 Å from its place, or the slab has gained or lost an atom, it's then relaxed with its back held, which is a sudden quench.", "surface": "The slab was cut from the bulk crystal, with 4 bilayers, and H on three in four of the back's N atoms, which fills its bands. The lowest 2 bilayers and those H are held. The best arrangements from annealing with the learned potential PET-MAD-S were at most 0.01 eV lower in DFT. The slab is undoped, so the field of the crystal's spontaneous polarisation isn't screened by carriers. Its lowest empty level lies at its back, which narrows its gap and can take an adsorbate's electron. The cell is Al₄₈N₆₀H₃₆, over 100 Å², and 11.5 Å thick. Here only 33 atoms count as its back, and the rest are free.", "known_errors": "This is one trajectory, and no yield or mean. The first collision changes smoothly with the aim and the energy, but what leaves and what damage stays can change wholly with a shift of a few tenths of an Å, as a real surface's vibrations would bring. The surface is undamaged, where one under a plasma is soon disordered. The electrons stay in their ground state, so an ion's neutralisation energy and any heating of the electrons are left out. Along the part of its path that lies no more than 1 Å outside the slab, Lindhard and Scharff's formula puts the projectile's loss to them at 1.9 eV (4% of its energy), which is only a rough guide for so slow an atom, and ignores the slab's gap, which should lessen it. The usual cells' sizes and frictions were tested with the learned potential NEP89 and a ZBL repulsion, on 780 impacts of Ar at 25 to 75 eV on 13 surfaces, against cells of about 800 to 1,500 atoms, which for the amorphous ones were wider but no deeper. The projectile's fate was the same in 97%, and the energy that it kept differed by a mean 0.4% of the impact's. Where either cell lost an atom off its top, both lost as many in about 70%. The counts of broken bonds differed by 28% of their mean. This sort of impact hasn't been checked against measurements.", "doubts": ["Some of these results are doubtful; see the notes after them."], "depths": "Depths count down from the host's top, which is the highest atom of its own elements in the slab at rest, outside any loose molecule, and are negative above that. Bonds are judged by distance.", "first_atoms_near_the_line_of_flight_in_r²SCAN": [{"atom": "H", "depth_Å": -0.46, "off_the_line_by_Å": 0.88, "bonded_to": "1 N", "its_shortest_bond_Å": 1.02, "Bader_charge_e": 0.42}, {"atom": "H", "depth_Å": -0.3, "off_the_line_by_Å": 0.77, "bonded_to": "1 N", "its_shortest_bond_Å": 1.03, "Bader_charge_e": 0.48}, {"atom": "N", "depth_Å": 0.01, "off_the_line_by_Å": 0.3, "bonded_to": "1 Al and 2 H", "its_shortest_bond_Å": 1.02, "Bader_charge_e": -1.68}, {"atom": "Al", "depth_Å": 1.88, "off_the_line_by_Å": 0.22, "bonded_to": "4 N", "its_shortest_bond_Å": 1.87, "Bader_charge_e": 2.4}], "the_trajectory_in_r²SCAN": {"fs": 306, "steps": 400, "the_projectile's_greatest_depth_Å": 1.68, "its_closest_approaches_Å": {"Al": 1.96, "H": 1.61, "N": 1.48}, "what_came_clear": [{"what": "Ar", "through": "the top", "clear_after_fs": 220, "kinetic_energy_far_away_eV": 4.0, "degrees_from_the_normal": 9, "turned_by_degrees": 171, "cost_of_the_rest_of_its_way_when_taken_out_eV": 0.03}], "greatest_kinetic_energy_of_one_of_the_slab's_atoms_eV": {"N": {"in_the_trajectory": 7.68, "from_a_head-on_collision_of_two_free_atoms": 38.44}, "Al": {"in_the_trajectory": 14.72, "from_a_head-on_collision_of_two_free_atoms": 48.12}, "H": {"in_the_trajectory": 2.74, "from_a_head-on_collision_of_two_free_atoms": 4.8}}, "where_the_energy_is_at_the_end_eV": {"the_motion_of_all_that_left": 4.0, "the_motion_of_all_that_stayed": 12.01, "potential_energy": 21.07, "taken_up_by_friction": 13.77, "lost_by_the_total's_error": -0.86}, "some_steps": {"columns": ["fs", "the projectile's depth, Å", "its kinetic energy, eV", "its nearest atom, Å", "the slab's kinetic energy, eV", "the potential energy, eV"], "rows": [[0.8, -3.35, 50.02, "H 3.02", 0.0, -0.02], [5.0, -2.7, 49.75, "H 2.41", 0.0, 0.24], [9.2, -2.05, 47.2, "H 1.86", 0.11, 2.66], [13.5, -1.44, 34.96, "N 1.61", 3.27, 11.78], [14.4, -1.33, 31.21, "N 1.55", 5.13, 13.67], [19.3, -0.82, 16.21, "N 1.51", 12.22, 21.54], [27.8, -0.19, 8.87, "N 1.56", 21.57, 19.52], [38.0, 0.36, 6.57, "H 2.22", 16.68, 26.76], [64.9, 1.49, 1.96, "Al 2.07", 13.53, 34.3], [136.7, 0.22, 2.86, "H 2.06", 16.6, 25.92], [182.7, -1.64, 3.96, "H 2.56", 14.78, 24.56], [210.2, -2.84, 4.05, "H 3.26", 14.1, 23.9], [250.6, null, null, null, 12.5, 23.69], [290.9, null, null, null, 15.5, 18.43]]}}, "the_hardest_collision": {"about": "The step with the greatest force on the projectile, before anything had left. Its potential energy counts from the slab at rest and the projectile far away, and is a single point in each method on r²SCAN's structures.", "fs": 14.4, "depth_Å": -1.33, "nearest_atom": "N", "distance_Å": 1.55, "r²SCAN_force_eV_per_Å": 34.7, "the_projectile's_kinetic_energy_eV": 31.21, "potential_energy_eV": {"r²SCAN": 13.66, "r²SCAN+rVV10": 13.49, "PBEsol": 12.82, "RPBE": 13.76}, "the_methods'_spread": "0.94 eV, which is 2% of the impact's energy"}, "afterwards": {"about": "The slab was relaxed in r²SCAN to forces of 0.07 eV/Å, which can leave a few tenths of an eV of strain. The lasting energy is that of this slab, and of each atom or group that was taken out, relaxed and at rest, over the untouched slab's and the free projectile's. The other methods' are single points on r²SCAN's structures.", "lasting_energy_eV (negative is downhill)": {"r²SCAN": 7.52, "r²SCAN+rVV10": 7.51, "PBEsol": 6.98, "RPBE": 7.21}, "methods_on_its_sign": "they agree", "starting_places_with_no_like_atom_within_1_Å": "1 N and 4 H", "the_furthest_moves_of_over_1_Å": ["H from -0.56 0.52 0.30 to -1.53 -0.05 -3.72", "N from 0.30 0.06 -0.01 to 2.28 0.24 -1.37", "H from 0.27 -0.84 0.46 to 1.60 0.11 -0.62", "H from 0.86 -2.70 0.46 to -0.60 -3.38 0.52", "H from 0.09 -4.10 0.30 to 1.02 -3.17 0.61", "H from 4.85 3.26 0.53 to 5.67 4.06 0.50"]}, "starting_structure": {"about": "36 atoms at and beneath the first contact, relaxed in r²SCAN. All places are in Cartesian Å, with x and y from the aim, and z from the host's top. The line of flight crosses x = y = 0 at z = 2.58.", "cell": [[-5.376, 9.311, 0.0], [-10.752, 0.0, 0.0], [0.0, 0.0, 25.5]], "r²SCAN_gap_on_these_k-points_eV": 3.45, "atoms": ["H 0.30 2.35 0.57", "H -1.95 2.03 0.53", "H -3.29 1.05 0.49", "H 0.27 -0.84 0.46", "H 2.17 -1.26 0.46", "H 0.86 -2.70 0.46", "H 0.20 4.00 0.46", "H 2.93 2.37 0.34", "H -3.26 -2.00 0.34", "H -0.56 0.52 0.30", "H 3.77 -1.22 0.30", "H 0.09 -4.10 0.30", "H -2.26 -0.62 0.28", "H 3.62 0.82 0.28", "H 1.92 0.97 0.24", "H -1.53 -2.17 0.24", "N -2.45 1.32 0.00", "N -0.03 3.12 0.00", "N 0.30 0.06 -0.01", "N 0.06 -3.12 -0.01", "N 2.94 -1.73 -0.01", "N -2.38 -1.61 -0.03", "N 2.83 1.41 -0.03", "Al -2.48 1.49 -1.85", "Al 0.18 3.06 -1.85", "Al 0.21 -0.04 -1.88", "Al 0.19 -3.14 -1.88", "Al 2.89 -1.61 -1.88", "Al -2.47 -1.60 -1.96", "Al 2.88 1.50 -1.96", "N -0.69 1.51 -2.47", "N -3.39 -0.05 -2.48", "N 1.97 3.05 -2.48", "N -0.68 -1.59 -2.51", "N 2.00 -0.06 -2.51", "N 1.98 -3.15 -2.51"]}, "notes_on_the_results": {"doubts": ["The run reached its limit of steps at 306 fs, so more might yet have happened."]}, "run_times": ["r²SCAN relaxation in VASP (144 atoms): 729 s on 32 vCPUs (AMD EPYC).", "single points of a free atom or molecule in VASP, in several spin states (r²SCAN) (1 atoms): 32 s on 16 vCPUs (AMD EPYC).", "a leg of a r²SCAN trajectory in VASP, 4 runs (145 atoms): 1,506 to 7,299 s each on 32 vCPUs (AMD EPYC).", "single points in VASP (r²SCAN, r²SCAN+rVV10, PBEsol, RPBE), 3 runs (144 to 145 atoms): 194 to 467 s each on 32 vCPUs (AMD EPYC, Intel Xeon).", "single points of a free atom or molecule in VASP, in several spin states (r²SCAN, r²SCAN+rVV10, PBEsol, RPBE) (1 atoms): 54 s on 16 vCPUs (AMD EPYC).", "r²SCAN relaxation in VASP, after an impact, 2 runs (144 atoms): 180 to 2,031 s each on 32 vCPUs (AMD EPYC).", "r²SCAN single point in VASP, with Bader's charges by critic2 (144 atoms): 118 s on 32 vCPUs (AMD EPYC)."]}